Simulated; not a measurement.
{"material": "P6/mmm MgB₂(10-11) on R-3m BaTiF₆(11-20)", "family": "metals on semiconductors and insulators", "design": {"substrate": "BaTiF6", "film": "MgB2", "fit": 1}, "method": "One abrupt interface between two stoichiometric slabs in vacuum, at 0 K, with the film strained to the substrate. Indices are on the axes of each space group's standard setting. Each crystal was relaxed beforehand in r²SCAN+rVV10 in VASP. The learned potential PET-MAD ranked its faces and endings, and with D3 chose the arrangement, and but for magnetic metals and some other magnets set the film's thinning and inner displacements and each slab's far face, which DFT holds as they are. r²SCAN+rVV10 in our DFT code (PAW, 480 eV, dipole correction) relaxed up to 6 Å on each side of the interface, and the same atoms of each slab alone, for up to three pairs of endings. The values are those of the pair with the highest work of separation less the cost of its two cuts, which is the potential's less what the bare slabs gain in DFT. Band edges are those of the unstrained bulk crystals in HSE06, plus any spin–orbit shift from r²SCAN in VASP, lined up by the atoms' potentials in each slab's middle, and followed to the interface along any field there.", "check_against_measurements": {"summary": "The barriers were compared with published measurements on 249 pairs, whatever face was measured and with a pair's two barriers related by its measured gap, and were 0.45 eV off for electrons and 0.53 for holes (root mean square), with the largest misses on wide gaps. Their differences between two substrates under one metal beat predicting none, though for electrons only narrowly without the gaps of over 5 eV, but those between two metals on one substrate didn't: they were 0.44 eV off against 0.38, though 70% of those measured at 0.2 eV or more had the right sign. The works were compared with those of 62 pairs, mostly from liquid drops on ceramics or glass and then raised by 28% (the median by which the solid metals' calculated surface energies exceed their liquids' measured surface tensions), and were 0.76 J/m² too high on average, most of all on nitrides, SiC and diamond, and their differences were worse than predicting none (1.04 against 0.54 J/m²). The dipole is unchecked. Where two metals' barriers were calculated to differ by 0.65 eV or more, the measured difference was typically a third of that, so a ranking of metals is the calculation's, and may not hold in real contacts. The 25 electron barriers that were calculated at 0.6 eV or less, with 1.5 eV or more for holes, were 0.5 eV too low on average. About a fifth of the library was added after this comparison: most of its magnets, ordered alloys and semimetals, every crystal of over 24 atoms, and those with Pr, Nd or a noble gas. Eleven electron barriers with those metals, seven of them Cr's, were then 0.77 eV off, or 0.43 without Cr on BN, which was 2.2 eV too low. Three more were stopped unfinished.", "properties": {"electron barrier": {"bar": "missed, with an error in a change of substrate of 0.63 eV, against a bar of 0.40 and 1.31 for predicting no change", "least_change_taken_as_resolved": "0.65 eV"}, "hole barrier": {"bar": "missed, with an error in a change of substrate of 0.80 eV, against a bar of 0.40 and 1.71 for predicting no change", "least_change_taken_as_resolved": "0.8 eV"}}, "failed": {"a barrier's change between two metals on one substrate": "an error of 0.44 eV, against a bar of 0.40 and 0.38 for predicting no change", "work of separation": "an error in a change of 1.04 J/m², against a bar of 0.45 and 0.54 for predicting no change"}}, "known_limit": "Against measurements of liquid metals on crystals with a gap, this method's works of separation did worse than predicting no change. They are those of ideal, clean faces, and can be many times the measured ones, above all on diamond, SiC and nitrides.", "warnings": ["Nothing tests how far the two crystals would react in time, or whether this interface could be grown. Other faces, endings or oxygen contents can give very different values."], "caution": "Some of these results are doubtful; see the notes after them.", "substrate": {"formula": "BaTiF6", "space_group": "R-3m", "lattice_lengths_A": [7.346, 7.346, 7.177], "face": "(11-20)", "cells_in_the_ending": 1, "outer_planes_before_relaxing": "F₂, BaTiF₂ at 1.3 Å, F₂ at 2.6 Å", "on_the_relaxed_bare_face": "each element's outermost atom lies at a depth of 0.0 Å for F, 1.2 Å for Ti and 1.4 Å for Ba", "hse06_gap_eV": 6.64, "r2scan_rvv10_gap_without_spin_orbit_coupling_eV": 4.98, "spin_orbit_coupling_included": true, "bare_ionisation_energy_eV": 10.69, "bare_electron_affinity_eV": 4.05}, "film": {"formula": "MgB2", "space_group": "P6/mmm", "lattice_lengths_A": [3.068, 3.068, 3.491], "face": "(10-11)", "cells_in_the_ending": 1, "outer_planes_before_relaxing": "B, Mg at 0.4 Å, B at 0.7 Å, B at 2.1 Å", "on_the_relaxed_bare_face": "each element's outermost atom lies at a depth of 0.0 Å for B and 0.2 Å for Mg", "note": "The lattice lengths are the unstrained crystal's, and the bare levels the strained film's.", "bare_work_function_eV": 3.6}, "fit": "7 cells of MgB₂(10-11) on 3 of BaTiF₆(11-20), with [1-10-1] along [1-102], in 91.3 Å² and 246 atoms; the film is strained by +0.7% and −3.8% in the plane and +0.9% along its normal", "values": {"electron_barrier_eV": 0.53, "hole_barrier_eV": 6.11, "work_of_separation_J_per_m2": 0.62, "shortest_distance_across_A": 1.57, "interface_dipole_eV": -0.99}, "standard_errors": {"electron_barrier_eV": 0.2, "hole_barrier_eV": 0.2, "interface_dipole_eV": 0.2}, "definitions": {"electron_barrier_eV": "The substrate's conduction edge less the Fermi level.", "hole_barrier_eV": "The Fermi level less the substrate's valence edge.", "work_of_separation_J_per_m2": "The energy to part the interface into two relaxed slabs, with the film still strained.", "shortest_distance_across_A": "The shortest distance between an atom of the substrate and one of the film.", "interface_dipole_eV": "How far joining raises the film's levels against the substrate's, from where a common vacuum level puts them.", "standard_errors": "Rough allowances for tied endings, a field in a slab, charge in r²SCAN's bands or a semimetal's gap on the k-mesh. They aren't statistical, and leave out the method's own error."}, "search": ["the learned potential PET-MAD, with D3's dispersion, relaxed 32 placings, and has a work of separation of 0.94 J/m² for this one", "BaTiF₆ ends, before relaxing and in one cell of its face, in F₂, BaTiF₂ at 1.3 Å, F₂ at 2.6 Å", "MgB₂ ends, before relaxing and in one cell of its face, in B, Mg at 0.4 Å, B at 0.7 Å, B at 2.1 Å"], "other_endings": [], "bonding": "shortest distance across 1.57 Å (B–F, the film's atom first); contacts within 1.17 times their covalent radii and 0.7 Å of both atoms' shortest: B–F 2.2 per nm² at 1.57–1.62 Å, Mg–F 5.5 per nm² at 1.93–2.01 Å, B–Ti 1.1 per nm² at 2.45 Å, Mg–Ba 1.1 per nm² at 3.98 Å", "structure": {"cell_A": [[-1.344, 6.251, 0.0], [-14.608, 0.0, 0.0], [0.0, 0.0, 44.8]], "symbols": "F F Ba Ti F F F F F F Ba Ti F F F F F F Ba Ti F F F F F F Ba Ti F F F F F F Ba Ti F F F F F F Ba Ti F F F F F F Ba Ti F F F F F F Ba Ti F F F F F F Ba Ti F F F F F F Ba Ti F F F F F F Ba Ti F F F F F F Ba Ti F F F F F F Ba Ti F F F F F F Ba Ti F F F F F F Ba Ti F F F F B Mg B B Mg B B Mg B B Mg B B Mg B B Mg B B Mg B B Mg B B Mg B B Mg B B Mg B B Mg B B Mg B B Mg B B Mg B B Mg B B Mg B B Mg B B Mg B B Mg B B Mg B B Mg B B Mg B B Mg B B Mg B B Mg B B Mg B B Mg B B Mg B B Mg B B Mg B B Mg B B Mg B B Mg B B Mg B B Mg B B Mg B B Mg B B Mg B B Mg B B Mg B B Mg B", "substrate_atoms": 120, "positions_from_the_learned_potential_A": [[-6.82, 3.91, 7.26], [-9.13, 2.34, 7.27], [-9.74, 0.0, 8.67], [-7.97, 3.13, 8.46], [-7.11, 1.44, 8.47], [-8.84, 4.81, 8.48], [-9.12, 2.49, 9.84], [-6.82, 3.76, 9.83], [-6.11, 0.62, 10.98], [-9.85, 5.63, 10.98], [-10.41, 3.13, 12.27], [-8.65, 6.25, 12.27], [-7.9, 4.53, 12.27], [-8.05, 1.72, 12.27], [-9.85, 5.63, 13.56], [-6.1, 0.62, 13.56], [-6.77, 3.74, 14.65], [-9.18, 2.51, 14.65], [-11.08, 6.25, 15.94], [-7.98, 3.13, 15.94], [-7.23, 1.41, 15.94], [-8.72, 4.84, 15.94], [-9.18, 2.51, 17.23], [-6.77, 3.74, 17.23], [-6.1, 0.62, 18.32], [-9.85, 5.63, 18.32], [-10.43, 3.13, 19.51], [-7.31, 0.0, 19.57], [-7.88, 4.56, 19.68], [-8.08, 1.7, 19.66], [-9.84, 5.6, 20.9], [-6.14, 0.67, 20.91], [-6.67, 3.76, 22.08], [-9.21, 2.59, 22.08], [-9.68, 0.1, 23.13], [-7.96, 3.2, 23.29], [-7.21, 1.47, 23.5], [-8.61, 4.97, 23.37], [-9.11, 2.78, 24.73], [-6.71, 3.76, 24.77], [-1.96, 3.91, 7.26], [-4.26, 2.34, 7.27], [-4.87, 0.0, 8.67], [-3.1, 3.13, 8.46], [-2.24, 1.44, 8.47], [-3.97, 4.81, 8.48], [-4.25, 2.49, 9.84], [-1.95, 3.76, 9.83], [-1.24, 0.62, 10.98], [-4.98, 5.63, 10.98], [-5.54, 3.13, 12.27], [-3.78, 6.25, 12.27], [-3.03, 4.53, 12.27], [-3.18, 1.72, 12.27], [-4.98, 5.63, 13.56], [-1.23, 0.62, 13.56], [-1.9, 3.74, 14.65], [-4.31, 2.51, 14.65], [-6.21, 6.25, 15.94], [-3.11, 3.13, 15.94], [-2.36, 1.41, 15.94], [-3.85, 4.84, 15.94], [-4.31, 2.51, 17.23], [-1.9, 3.74, 17.23], [-1.23, 0.62, 18.32], [-4.98, 5.63, 18.32], [-5.54, 3.12, 19.49], [-2.43, 0.0, 19.57], [-2.99, 4.56, 19.68], [-3.2, 1.7, 19.67], [-4.93, 5.59, 20.92], [-1.24, 0.67, 20.9], [-1.88, 3.71, 22.21], [-4.37, 2.43, 22.15], [-6.22, 6.22, 23.06], [-3.12, 3.02, 23.39], [-2.35, 1.29, 23.4], [-3.99, 4.68, 23.61], [-4.32, 2.08, 24.79], [-2.1, 3.57, 24.94], [-11.69, 3.91, 7.26], [-14.0, 2.34, 7.27], [-14.61, 0.0, 8.67], [-12.84, 3.13, 8.46], [-11.98, 1.44, 8.47], [-13.71, 4.81, 8.48], [-13.99, 2.49, 9.84], [-11.69, 3.76, 9.83], [-10.98, 0.62, 10.98], [-14.71, 5.63, 10.98], [-15.28, 3.13, 12.27], [-13.52, 6.25, 12.27], [-12.77, 4.53, 12.27], [-12.92, 1.72, 12.27], [-14.72, 5.63, 13.56], [-10.97, 0.62, 13.56], [-11.64, 3.74, 14.65], [-14.05, 2.51, 14.65], [-15.95, 6.25, 15.94], [-12.84, 3.13, 15.94], [-12.1, 1.41, 15.94], [-13.59, 4.84, 15.94], [-14.05, 2.51, 17.23], [-11.64, 3.74, 17.23], [-10.97, 0.62, 18.32], [-14.72, 5.63, 18.32], [-15.26, 3.12, 19.52], [-12.18, 0.0, 19.58], [-12.74, 4.56, 19.66], [-12.95, 1.7, 19.64], [-14.69, 5.59, 20.92], [-11.02, 0.68, 20.94], [-11.76, 3.85, 22.22], [-13.91, 2.43, 22.21], [-1.4, 6.23, 23.14], [-12.85, 3.17, 23.56], [-11.91, 1.56, 23.75], [-13.91, 4.71, 23.68], [-14.26, 2.17, 24.69], [-11.57, 4.32, 24.66], [-6.87, 3.37, 37.54], [-4.58, 4.09, 37.41], [-5.89, 2.1, 37.19], [-6.48, 1.23, 35.61], [-6.66, 3.75, 35.16], [-4.38, 4.43, 34.92], [-4.96, 3.57, 33.48], [-6.3, 1.57, 33.11], [-6.5, 4.03, 32.78], [-7.08, 3.16, 31.36], [-4.81, 3.84, 31.02], [-6.14, 1.84, 30.65], [-5.6, 5.43, 29.25], [-6.91, 3.47, 28.9], [-4.65, 4.12, 28.54], [-5.18, 3.33, 27.02], [-5.34, 5.78, 26.92], [-6.59, 3.94, 26.33], [-15.41, 4.26, 37.54], [-13.12, 4.98, 37.41], [-14.43, 3.0, 37.19], [-15.01, 2.13, 35.61], [-15.2, 4.64, 35.16], [-12.91, 5.32, 34.92], [-13.5, 4.47, 33.48], [-14.84, 2.46, 33.11], [-15.04, 4.93, 32.78], [-1.01, 4.05, 31.36], [-13.35, 4.74, 31.03], [-14.68, 2.72, 30.66], [-12.8, 0.08, 29.24], [-15.46, 4.31, 28.99], [-13.17, 5.06, 28.58], [-13.74, 4.17, 27.04], [-12.56, 0.45, 26.83], [-15.16, 4.81, 26.67], [-4.4, 1.58, 37.54], [-2.11, 2.31, 37.41], [-3.42, 0.32, 37.19], [-5.35, 5.7, 35.61], [-4.19, 1.96, 35.16], [-1.9, 2.64, 34.92], [-2.49, 1.79, 33.48], [-5.17, 6.03, 33.11], [-4.03, 2.25, 32.78], [-4.61, 1.37, 31.36], [-2.34, 2.06, 31.01], [-3.67, 0.05, 30.66], [-3.13, 3.65, 29.22], [-4.44, 1.68, 28.93], [-2.16, 2.37, 28.5], [-2.73, 1.52, 27.0], [-2.9, 4.04, 26.77], [-4.2, 2.12, 26.39], [-12.94, 2.47, 37.54], [-10.65, 3.2, 37.41], [-11.96, 1.21, 37.19], [-12.54, 0.34, 35.61], [-12.73, 2.86, 35.16], [-10.44, 3.54, 34.92], [-11.03, 2.68, 33.48], [-12.37, 0.67, 33.11], [-12.57, 3.14, 32.78], [-13.15, 2.27, 31.36], [-10.87, 2.95, 31.02], [-12.21, 0.94, 30.66], [-11.66, 4.55, 29.23], [-13.0, 2.54, 29.02], [-10.71, 3.29, 28.54], [-11.29, 2.35, 27.04], [-11.47, 4.88, 26.59], [-12.75, 2.94, 26.73], [-3.27, 6.04, 37.54], [-14.24, 0.52, 37.41], [-2.3, 4.78, 37.19], [-2.88, 3.91, 35.61], [-1.72, 0.18, 35.16], [-14.04, 0.86, 34.92], [-0.02, 0.0, 33.48], [-2.7, 4.24, 33.11], [-1.56, 0.46, 32.78], [-3.48, 5.84, 31.36], [-14.48, 0.27, 31.02], [-2.54, 4.51, 30.66], [-0.67, 1.87, 29.22], [-3.32, 6.13, 28.98], [-14.3, 0.6, 28.54], [-1.59, 6.0, 26.94], [-15.08, 2.26, 26.5], [-1.75, 0.28, 26.58], [-10.47, 0.69, 37.54], [-8.18, 1.41, 37.41], [-10.84, 5.68, 37.19], [-11.42, 4.81, 35.61], [-10.26, 1.07, 35.16], [-7.97, 1.75, 34.92], [-8.56, 0.89, 33.48], [-11.24, 5.14, 33.11], [-10.1, 1.36, 32.78], [-10.68, 0.48, 31.36], [-8.41, 1.17, 31.02], [-11.08, 5.41, 30.66], [-9.19, 2.77, 29.2], [-10.5, 0.76, 28.98], [-8.22, 1.5, 28.53], [-8.81, 0.59, 26.93], [-9.03, 3.09, 26.69], [-10.34, 1.08, 26.62], [-9.34, 5.15, 37.54], [-7.05, 5.88, 37.41], [-8.36, 3.89, 37.19], [-8.95, 3.02, 35.61], [-9.13, 5.53, 35.16], [-6.85, 6.22, 34.92], [-7.43, 5.36, 33.48], [-8.77, 3.35, 33.11], [-8.97, 5.82, 32.78], [-9.55, 4.95, 31.36], [-7.29, 5.63, 31.02], [-8.61, 3.63, 30.65], [-6.72, 0.98, 29.22], [-9.39, 5.24, 28.94], [-7.11, 5.93, 28.54], [-7.64, 5.12, 26.94], [-6.5, 1.31, 26.85], [-9.12, 5.64, 26.56]], "relaxed_positions_A": [[-6.82, 3.91, 7.26], [-9.13, 2.34, 7.27], [-9.74, 0.0, 8.67], [-7.97, 3.13, 8.46], [-7.11, 1.44, 8.47], [-8.84, 4.81, 8.48], [-9.12, 2.49, 9.84], [-6.82, 3.76, 9.83], [-6.11, 0.62, 10.98], [-9.85, 5.63, 10.98], [-10.41, 3.13, 12.27], [-8.65, 6.25, 12.27], [-7.9, 4.53, 12.27], [-8.05, 1.72, 12.27], [-9.85, 5.63, 13.56], [-6.1, 0.62, 13.56], [-6.77, 3.74, 14.65], [-9.18, 2.51, 14.65], [-11.08, 6.25, 15.94], [-7.98, 3.13, 15.94], [-7.23, 1.41, 15.94], [-8.72, 4.84, 15.94], [-9.18, 2.51, 17.23], [-6.77, 3.74, 17.23], [-6.1, 0.62, 18.32], [-9.85, 5.63, 18.32], [-10.43, 3.12, 19.6], [-7.32, -0.0, 19.58], [-7.88, 4.55, 19.67], [-8.09, 1.71, 19.61], [-9.9, 5.56, 20.87], [-6.17, 0.68, 20.93], [-6.66, 3.72, 22.04], [-9.13, 2.51, 21.98], [-9.71, 0.06, 23.09], [-7.97, 3.18, 23.25], [-7.26, 1.44, 23.54], [-8.63, 4.96, 23.27], [-9.14, 2.86, 24.71], [-6.7, 3.76, 24.73], [-1.96, 3.91, 7.26], [-4.26, 2.34, 7.27], [-4.87, 0.0, 8.67], [-3.1, 3.13, 8.46], [-2.24, 1.44, 8.47], [-3.97, 4.81, 8.48], [-4.25, 2.49, 9.84], [-1.95, 3.76, 9.83], [-1.24, 0.62, 10.98], [-4.98, 5.63, 10.98], [-5.54, 3.13, 12.27], [-3.78, 6.25, 12.27], [-3.03, 4.53, 12.27], [-3.18, 1.72, 12.27], [-4.98, 5.63, 13.56], [-1.23, 0.62, 13.56], [-1.9, 3.74, 14.65], [-4.31, 2.51, 14.65], [-6.21, 6.25, 15.94], [-3.11, 3.13, 15.94], [-2.36, 1.41, 15.94], [-3.85, 4.84, 15.94], [-4.31, 2.51, 17.23], [-1.9, 3.74, 17.23], [-1.23, 0.62, 18.32], [-4.98, 5.63, 18.32], [-5.53, 3.12, 19.58], [-2.43, 0.01, 19.59], [-2.99, 4.55, 19.67], [-3.2, 1.72, 19.64], [-4.97, 5.6, 20.91], [-1.23, 0.69, 20.91], [-1.9, 3.67, 22.16], [-4.37, 2.4, 22.07], [-6.25, 6.21, 23.06], [-3.15, 3.01, 23.36], [-2.42, 1.28, 23.4], [-4.11, 4.63, 23.48], [-4.39, 2.05, 24.76], [-2.18, 3.82, 24.85], [-11.69, 3.91, 7.26], [-14.0, 2.34, 7.27], [-14.61, 0.0, 8.67], [-12.84, 3.13, 8.46], [-11.98, 1.44, 8.47], [-13.71, 4.81, 8.48], [-13.99, 2.49, 9.84], [-11.69, 3.76, 9.83], [-10.98, 0.62, 10.98], [-14.71, 5.63, 10.98], [-15.28, 3.13, 12.27], [-13.52, 6.25, 12.27], [-12.77, 4.53, 12.27], [-12.92, 1.72, 12.27], [-14.72, 5.63, 13.56], [-10.97, 0.62, 13.56], [-11.64, 3.74, 14.65], [-14.05, 2.51, 14.65], [-15.95, 6.25, 15.94], [-12.84, 3.13, 15.94], [-12.1, 1.41, 15.94], [-13.59, 4.84, 15.94], [-14.05, 2.51, 17.23], [-11.64, 3.74, 17.23], [-10.97, 0.62, 18.32], [-14.72, 5.63, 18.32], [-15.25, 3.12, 19.66], [-12.19, 0.01, 19.6], [-12.72, 4.56, 19.72], [-12.96, 1.72, 19.62], [-14.72, 5.58, 20.92], [-11.04, 0.71, 20.95], [-11.54, 3.47, 22.75], [-13.75, 2.3, 22.4], [-1.41, 6.23, 23.15], [-12.92, 3.12, 23.99], [-12.24, 1.14, 24.18], [-13.88, 4.68, 23.68], [-14.68, 2.23, 24.61], [-11.59, 4.64, 24.85], [-6.85, 3.37, 37.61], [-4.57, 4.1, 37.48], [-5.88, 2.11, 37.26], [-6.46, 1.24, 35.68], [-6.65, 3.75, 35.24], [-4.36, 4.43, 34.99], [-4.95, 3.58, 33.55], [-6.28, 1.57, 33.18], [-6.48, 4.04, 32.85], [-7.06, 3.16, 31.43], [-4.79, 3.85, 31.06], [-6.12, 1.85, 30.7], [-5.59, 5.46, 29.25], [-6.89, 3.49, 28.94], [-4.64, 4.15, 28.54], [-5.16, 3.4, 26.98], [-5.3, 5.85, 26.91], [-6.55, 4.03, 26.27], [-15.39, 4.26, 37.61], [-13.1, 4.99, 37.48], [-14.42, 3.0, 37.26], [-15.0, 2.13, 35.68], [-15.19, 4.65, 35.24], [-12.9, 5.33, 34.99], [-13.49, 4.47, 33.55], [-14.82, 2.46, 33.18], [-15.02, 4.93, 32.85], [-1.0, 4.06, 31.43], [-13.33, 4.73, 31.07], [-14.66, 2.74, 30.69], [-12.8, 0.1, 29.27], [-15.44, 4.33, 29.01], [-13.2, 5.07, 28.56], [-13.7, 4.21, 27.01], [-12.48, 0.64, 26.1], [-15.05, 4.99, 26.7], [-4.38, 1.58, 37.61], [-2.09, 2.31, 37.48], [-3.41, 0.32, 37.26], [-5.33, 5.7, 35.68], [-4.18, 1.97, 35.24], [-1.89, 2.65, 34.99], [-2.48, 1.79, 33.55], [-5.16, 6.03, 33.18], [-4.01, 2.25, 32.85], [-4.59, 1.38, 31.43], [-2.32, 2.06, 31.07], [-3.66, 0.07, 30.7], [-3.12, 3.68, 29.22], [-4.42, 1.69, 28.96], [-2.14, 2.39, 28.52], [-2.73, 1.59, 26.94], [-2.85, 4.11, 26.72], [-4.17, 2.21, 26.36], [-12.92, 2.48, 37.61], [-10.63, 3.2, 37.48], [-11.95, 1.22, 37.26], [-12.53, 0.35, 35.68], [-12.72, 2.86, 35.24], [-10.43, 3.54, 34.99], [-11.02, 2.68, 33.55], [-12.35, 0.68, 33.18], [-12.55, 3.15, 32.85], [-13.13, 2.27, 31.43], [-10.87, 2.95, 31.07], [-12.2, 0.95, 30.71], [-11.67, 4.56, 29.23], [-12.97, 2.55, 28.89], [-10.68, 3.28, 28.56], [-11.29, 2.41, 27.03], [-11.46, 4.93, 26.75], [-12.74, 2.99, 26.43], [-3.26, 6.05, 37.61], [-14.23, 0.52, 37.48], [-2.28, 4.79, 37.26], [-2.86, 3.92, 35.68], [-1.71, 0.18, 35.24], [-14.03, 0.86, 34.99], [-0.01, 0.0, 33.55], [-2.69, 4.25, 33.18], [-1.54, 0.47, 32.85], [-3.47, 5.84, 31.43], [-14.46, 0.28, 31.07], [-2.52, 4.52, 30.7], [-0.64, 1.89, 29.23], [-3.3, 6.13, 29.02], [-14.28, 0.62, 28.58], [-1.56, 6.1, 26.96], [-15.03, 2.31, 26.52], [-1.7, 0.38, 26.63], [-10.45, 0.69, 37.61], [-8.16, 1.42, 37.48], [-10.82, 5.68, 37.26], [-11.4, 4.81, 35.68], [-10.25, 1.07, 35.24], [-7.96, 1.75, 34.99], [-8.55, 0.9, 33.55], [-11.22, 5.14, 33.18], [-10.08, 1.36, 32.85], [-10.66, 0.48, 31.43], [-8.39, 1.17, 31.07], [-11.06, 5.42, 30.69], [-9.17, 2.8, 29.23], [-10.53, 0.77, 28.99], [-8.2, 1.53, 28.57], [-8.79, 0.66, 26.99], [-9.01, 3.17, 26.66], [-10.27, 1.21, 26.68], [-9.32, 5.16, 37.61], [-7.04, 5.88, 37.48], [-8.35, 3.89, 37.26], [-8.93, 3.02, 35.68], [-9.12, 5.54, 35.24], [-6.83, 6.22, 34.99], [-7.42, 5.36, 33.55], [-8.75, 3.36, 33.18], [-8.95, 5.82, 32.85], [-9.53, 4.95, 31.43], [-7.27, 5.63, 31.07], [-8.59, 3.64, 30.7], [-6.71, 1.01, 29.24], [-9.38, 5.24, 28.99], [-7.11, 5.97, 28.55], [-7.62, 5.17, 26.88], [-6.47, 1.4, 26.84], [-9.08, 5.76, 26.6]], "largest_force_eV_per_A": 0.059}, "notes_on_the_results": {"warnings": ["Alone, the slab of BaTiF₆ carries a field, by which its bare levels were moved 0.12 eV.", "The Fermi level has reached r²SCAN's own conduction band, whose carriers hold it back, so the barriers are less sure. The edges are read just behind the relaxed atoms."]}, "run_times": ["structure search with the learned potential PET-MAD and D3 (246 atoms): 366 s on 16 vCPUs (Intel Xeon).", "r²SCAN+rVV10 potentials and edges of a bulk crystal in our DFT code (8 atoms): 5 s on 16 vCPUs (AMD EPYC).", "HSE06 band edges of a bulk crystal in our DFT code (8 atoms): 7 s on 16 vCPUs (AMD EPYC).", "r²SCAN+rVV10 relaxation of a slab in our DFT code, 3 runs (120 to 246 atoms): 130 to 1,562 s each on 16 vCPUs (AMD EPYC).", "r²SCAN+rVV10 single point of a slab in our DFT code, 3 runs (120 to 246 atoms): 74 to 517 s each on 16 vCPUs (AMD EPYC)."]}